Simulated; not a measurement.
{"material": "R-3m CdCN₂(01-12) on F-43m SiC(110)", "family": "junctions of semiconductors and insulators", "design": {"substrate": "SiC", "film": "CdCN2", "fit": 1}, "method": "One abrupt interface between two stoichiometric slabs in vacuum, at 0 K, with the film strained to the substrate. Indices are on the axes of each space group's standard setting. Each crystal was relaxed beforehand in r²SCAN+rVV10 in VASP. The learned potential PET-MAD ranked its faces and endings, and with D3 chose the arrangement, and but for magnetic metals and some other magnets set the film's thinning and inner displacements and each slab's far face, which DFT holds as they are. r²SCAN+rVV10 in our DFT code (PAW, 480 eV, dipole correction) relaxed up to 6 Å on each side of the interface, and the same atoms of each slab alone, for up to three pairs of endings. The values are those of the pair with the highest work of separation less the cost of its two cuts, which is the potential's less what the bare slabs gain in DFT. Band edges are those of the unstrained bulk crystals in HSE06, plus any spin–orbit shift from r²SCAN in VASP, lined up by the atoms' potentials in each slab's middle, and followed to the interface along any field there.", "check_against_measurements": {"summary": "The valence offsets were compared with published measurements on 103 pairs, whatever face was measured, and the conduction offsets on 40, many of them derived from measured gaps. They were 0.91 and 0.93 eV off (root mean square). Half of the valence offsets were within 0.38 eV, but 19 missed by over 1 eV, and the worst by 3.9 eV. Sorted afterwards, those with a face that is said to be made neutral by a partly filled plane, or with a warning of a field, did no better than predicting no change, and those with a gap of over 6 eV were about 1.2 eV off. The work and the dipole are unchecked. About a fifth of the library was added after this comparison: most of its magnets, ordered alloys and semimetals, every crystal of over 24 atoms, and those with Pr, Nd or a noble gas.", "properties": {"valence offset": {"bar": "missed, with a mean error in a change of 0.92 eV, against a bar of 0.35 and 1.76 for predicting no change", "least_change_taken_as_resolved": "0.95 eV"}, "conduction offset": {"bar": "missed, with a mean error in a change of 0.70 eV, against a bar of 0.35 and 1.42 for predicting no change", "least_change_taken_as_resolved": "0.95 eV"}}}, "known_limit": "Our DFT code often warns that a k-mesh, which is shifted off Γ, lacks the crystal's symmetry. For 107 bulk crystals with that warning, the HSE06 gaps were within 0.1 eV of VASP's. Its effect on the slabs is untested.", "warnings": ["Nothing tests how far the two crystals would react in time, or whether this interface could be grown. Other faces, endings or oxygen contents can give very different values."], "substrate": {"formula": "SiC", "space_group": "F-43m", "lattice_lengths_A": [4.35, 4.35, 4.35], "face": "(110)", "cells_in_the_ending": 1, "outer_planes_before_relaxing": "SiC, SiC at 1.5 Å", "on_the_relaxed_bare_face": "each element's outermost atom lies at a depth of 0.0 Å for C and 0.2 Å for Si", "hse06_gap_eV": 2.22, "r2scan_rvv10_gap_without_spin_orbit_coupling_eV": 1.68, "spin_orbit_coupling_included": false, "bare_ionisation_energy_eV": 6.71, "bare_electron_affinity_eV": 4.49}, "film": {"formula": "CdCN2", "space_group": "R-3m", "lattice_lengths_A": [3.533, 3.533, 14.586], "face": "(01-12)", "cells_in_the_ending": 1, "outer_planes_before_relaxing": "N, CdC at 0.5 Å, N at 1.0 Å, N at 2.8 Å", "on_the_relaxed_bare_face": "each element's outermost atom lies at a depth of 0.0 Å for N, 0.5 Å for C and 0.6 Å for Cd", "note": "The lattice lengths are the unstrained crystal's, and the bare levels the strained film's.", "hse06_gap_eV": 3.6, "r2scan_rvv10_gap_without_spin_orbit_coupling_eV": 2.73, "spin_orbit_coupling_included": true, "bare_ionisation_energy_eV": 5.86, "bare_electron_affinity_eV": 2.27}, "fit": "3 cells of CdCN₂(01-12) on 4 of SiC(110), with [20-2-1] along [1-10], in 53.5 Å² and 180 atoms; the film is strained by +0.5% and −4.7% in the plane and +3.9% along its normal", "values": {"valence_offset_eV": -0.23, "conduction_offset_eV": 1.15, "work_of_separation_J_per_m2": 1.66, "shortest_distance_across_A": 1.47, "interface_dipole_eV": -1.08, "alignment": "straddling (type I), with the lower conduction edge in SiC and the higher valence edge in SiC"}, "standard_errors": {}, "definitions": {"valence_offset_eV": "The film's valence edge less the substrate's.", "conduction_offset_eV": "The film's conduction edge less the substrate's.", "work_of_separation_J_per_m2": "The energy to part the interface into two relaxed slabs, with the film still strained.", "shortest_distance_across_A": "The shortest distance between an atom of the substrate and one of the film.", "interface_dipole_eV": "How far joining raises the film's levels against the substrate's, from where a common vacuum level puts them."}, "search": ["the learned potential PET-MAD, with D3's dispersion, relaxed 32 placings, and has a work of separation of 1.60 J/m² for this one", "SiC ends, before relaxing and in one cell of its face, in SiC, SiC at 1.5 Å", "CdCN₂ ends, before relaxing and in one cell of its face, in N, CdC at 0.5 Å, N at 1.0 Å, N at 2.8 Å"], "other_endings": [], "bonding": "shortest distance across 1.47 Å (N–C, the film's atom first); contacts within 1.17 times their covalent radii and 0.7 Å of both atoms' shortest: N–C 1.9 per nm² at 1.47 Å, N–Si 3.7 per nm² at 1.80–1.81 Å, Cd–C 3.7 per nm² at 2.32–2.39 Å, Cd–Si 3.7 per nm² at 2.49–2.72 Å", "structure": {"cell_A": [[6.152, 0.0, 0.0], [0.0, 8.701, 0.0], [0.0, 0.0, 50.4]], "symbols": "Si C Si C Si C Si C Si C Si C Si C Si C Si C Si C Si C Si C Si C Si C Si C Si C Si C Si C Si C Si C Si C Si C Si C Si C Si C Si C Si C Si C Si C Si C Si C Si C Si C Si C Si C Si C Si C Si C Si C Si C Si C Si C Si C Si C Si C Si C Si C Si C N Cd C N N Cd C N N Cd C N N Cd C N N Cd C N N Cd C N N Cd C N N Cd C N N Cd C N N Cd C N N Cd C N N Cd C N N Cd C N N Cd C N N Cd C N N Cd C N N Cd C N N Cd C N N Cd C N N Cd C N N Cd C N", "substrate_atoms": 96, "positions_from_the_learned_potential_A": [[1.53, 1.95, 6.89], [6.15, 1.13, 6.66], [6.15, 0.0, 8.13], [1.54, 3.29, 8.16], [1.54, 2.17, 9.73], [6.15, 1.08, 9.71], [6.15, 0.0, 11.25], [1.54, 3.27, 11.25], [1.54, 2.18, 12.79], [0.0, 1.09, 12.79], [0.0, 0.0, 14.32], [1.54, 3.26, 14.32], [1.54, 2.18, 15.86], [0.0, 1.09, 15.86], [0.0, 0.0, 17.4], [1.54, 3.26, 17.4], [1.53, 2.18, 18.94], [6.15, 1.09, 18.95], [0.0, 8.7, 20.49], [1.53, 3.26, 20.48], [1.52, 2.17, 22.01], [6.15, 1.09, 22.07], [6.13, 8.55, 23.51], [1.57, 3.29, 23.52], [1.53, 6.3, 6.89], [6.15, 5.48, 6.66], [6.15, 4.35, 8.13], [1.54, 7.64, 8.16], [1.54, 6.52, 9.73], [6.15, 5.43, 9.71], [6.15, 4.35, 11.25], [1.54, 7.62, 11.25], [1.54, 6.53, 12.79], [0.0, 5.44, 12.79], [0.0, 4.35, 14.32], [1.54, 7.61, 14.32], [1.54, 6.53, 15.86], [0.0, 5.44, 15.86], [0.0, 4.35, 17.4], [1.54, 7.61, 17.4], [1.54, 6.52, 18.93], [6.15, 5.44, 18.93], [6.15, 4.35, 20.46], [1.54, 7.61, 20.46], [1.54, 6.51, 22.02], [0.0, 5.45, 21.99], [6.15, 4.37, 23.51], [1.54, 7.63, 23.46], [4.61, 1.95, 6.89], [3.07, 1.13, 6.66], [3.08, 0.0, 8.13], [4.61, 3.29, 8.16], [4.61, 2.17, 9.73], [3.07, 1.08, 9.71], [3.08, 0.0, 11.25], [4.61, 3.27, 11.25], [4.61, 2.18, 12.79], [3.08, 1.09, 12.79], [3.08, 0.0, 14.32], [4.61, 3.26, 14.32], [4.61, 2.18, 15.86], [3.08, 1.09, 15.86], [3.08, 0.0, 17.4], [4.61, 3.26, 17.4], [4.62, 2.18, 18.94], [3.08, 1.1, 18.92], [3.08, 0.0, 20.42], [4.62, 3.26, 20.48], [4.64, 2.2, 22.07], [3.08, 1.15, 21.97], [3.04, 8.48, 23.14], [4.65, 3.28, 23.58], [4.61, 6.3, 6.89], [3.07, 5.48, 6.66], [3.08, 4.35, 8.13], [4.61, 7.64, 8.16], [4.61, 6.52, 9.73], [3.07, 5.43, 9.71], [3.08, 4.35, 11.25], [4.61, 7.62, 11.25], [4.61, 6.53, 12.79], [3.08, 5.44, 12.79], [3.08, 4.35, 14.32], [4.61, 7.61, 14.32], [4.61, 6.53, 15.86], [3.08, 5.44, 15.86], [3.08, 4.35, 17.4], [4.61, 7.61, 17.4], [4.61, 6.52, 18.94], [3.08, 5.43, 18.94], [3.08, 4.34, 20.47], [4.61, 7.61, 20.48], [4.6, 6.49, 22.03], [3.07, 5.42, 22.01], [3.14, 4.32, 23.51], [4.56, 7.62, 23.5], [0.02, 7.92, 43.74], [0.06, 5.72, 43.17], [5.26, 8.57, 43.26], [2.28, 6.32, 42.77], [1.85, 0.1, 40.86], [1.99, 6.52, 40.38], [5.06, 6.52, 40.31], [4.16, 7.15, 39.76], [1.61, 6.83, 38.06], [3.78, 7.4, 37.46], [0.71, 7.4, 37.46], [5.95, 7.96, 36.85], [5.61, 1.83, 35.13], [5.73, 8.2, 34.53], [0.6, 5.3, 34.53], [5.85, 5.86, 33.92], [5.5, 8.43, 32.2], [5.62, 6.1, 31.6], [4.6, 0.3, 31.6], [1.64, 6.66, 30.99], [1.18, 0.59, 29.23], [1.42, 6.94, 28.79], [4.44, 6.95, 28.59], [3.6, 7.54, 27.89], [0.84, 7.39, 26.67], [3.42, 7.57, 25.65], [0.37, 8.26, 25.99], [6.07, 0.39, 25.21], [2.07, 2.12, 43.74], [2.11, 8.62, 43.17], [1.16, 2.76, 43.26], [4.33, 0.52, 42.77], [3.9, 3.0, 40.86], [4.04, 0.72, 40.38], [0.96, 0.72, 40.31], [0.06, 1.35, 39.76], [3.66, 1.03, 38.06], [5.83, 1.6, 37.46], [2.76, 1.6, 37.46], [1.85, 2.16, 36.85], [1.51, 4.73, 35.13], [1.62, 2.4, 34.53], [2.65, 8.2, 34.53], [1.75, 0.06, 33.92], [1.4, 2.63, 32.2], [1.52, 0.3, 31.6], [0.5, 3.2, 31.6], [3.69, 0.85, 30.99], [3.08, 3.4, 29.25], [3.38, 1.13, 28.64], [0.29, 1.18, 28.62], [5.55, 1.79, 28.02], [3.02, 1.22, 26.14], [5.17, 2.34, 25.66], [2.31, 1.91, 25.43], [1.49, 2.6, 24.81], [4.12, 5.02, 43.74], [4.16, 2.82, 43.17], [3.21, 5.67, 43.26], [0.22, 3.42, 42.77], [5.95, 5.9, 40.86], [6.09, 3.62, 40.38], [3.01, 3.62, 40.31], [2.11, 4.25, 39.76], [5.71, 3.93, 38.06], [1.73, 4.5, 37.46], [4.81, 4.5, 37.46], [3.9, 5.06, 36.85], [3.56, 7.63, 35.13], [3.67, 5.3, 34.53], [4.7, 2.4, 34.53], [3.8, 2.96, 33.92], [3.45, 5.53, 32.2], [3.57, 3.2, 31.6], [2.55, 6.1, 31.6], [5.74, 3.76, 30.99], [5.24, 6.38, 29.3], [5.42, 4.02, 28.81], [2.24, 4.04, 28.61], [1.39, 4.69, 28.0], [4.58, 4.38, 26.77], [0.7, 5.3, 25.78], [3.79, 4.78, 25.97], [3.05, 5.22, 25.07]], "relaxed_positions_A": [[1.53, 1.95, 6.89], [6.15, 1.13, 6.66], [6.15, 0.0, 8.13], [1.54, 3.29, 8.16], [1.54, 2.17, 9.73], [6.15, 1.08, 9.71], [6.15, 0.0, 11.25], [1.54, 3.27, 11.25], [1.54, 2.18, 12.79], [0.0, 1.09, 12.79], [0.0, 0.0, 14.32], [1.54, 3.26, 14.32], [1.54, 2.18, 15.86], [0.0, 1.09, 15.86], [0.0, 0.0, 17.4], [1.54, 3.26, 17.4], [1.53, 2.18, 18.94], [6.15, 1.09, 18.95], [0.0, 8.7, 20.5], [1.53, 3.27, 20.48], [1.52, 2.17, 22.0], [6.14, 1.09, 22.08], [6.14, 8.56, 23.52], [1.58, 3.29, 23.52], [1.53, 6.3, 6.89], [6.15, 5.48, 6.66], [6.15, 4.35, 8.13], [1.54, 7.64, 8.16], [1.54, 6.52, 9.73], [6.15, 5.43, 9.71], [6.15, 4.35, 11.25], [1.54, 7.62, 11.25], [1.54, 6.53, 12.79], [0.0, 5.44, 12.79], [0.0, 4.35, 14.32], [1.54, 7.61, 14.32], [1.54, 6.53, 15.86], [0.0, 5.44, 15.86], [0.0, 4.35, 17.4], [1.54, 7.61, 17.4], [1.54, 6.52, 18.94], [6.15, 5.44, 18.93], [6.14, 4.36, 20.47], [1.54, 7.61, 20.47], [1.54, 6.51, 22.03], [-0.0, 5.45, 22.0], [6.14, 4.37, 23.54], [1.53, 7.62, 23.5], [4.61, 1.95, 6.89], [3.07, 1.13, 6.66], [3.08, 0.0, 8.13], [4.61, 3.29, 8.16], [4.61, 2.17, 9.73], [3.07, 1.08, 9.71], [3.08, 0.0, 11.25], [4.61, 3.27, 11.25], [4.61, 2.18, 12.79], [3.08, 1.09, 12.79], [3.08, 0.0, 14.32], [4.61, 3.26, 14.32], [4.61, 2.18, 15.86], [3.08, 1.09, 15.86], [3.08, 0.0, 17.4], [4.61, 3.26, 17.4], [4.62, 2.18, 18.95], [3.08, 1.1, 18.93], [3.08, -0.01, 20.44], [4.62, 3.26, 20.49], [4.63, 2.2, 22.07], [3.07, 1.14, 21.98], [3.03, 8.49, 23.18], [4.64, 3.28, 23.58], [4.61, 6.3, 6.89], [3.07, 5.48, 6.66], [3.08, 4.35, 8.13], [4.61, 7.64, 8.16], [4.61, 6.52, 9.73], [3.07, 5.43, 9.71], [3.08, 4.35, 11.25], [4.61, 7.62, 11.25], [4.61, 6.53, 12.79], [3.08, 5.44, 12.79], [3.08, 4.35, 14.32], [4.61, 7.61, 14.32], [4.61, 6.53, 15.86], [3.08, 5.44, 15.86], [3.08, 4.35, 17.4], [4.61, 7.61, 17.4], [4.62, 6.52, 18.94], [3.08, 5.44, 18.95], [3.08, 4.34, 20.49], [4.61, 7.61, 20.49], [4.6, 6.5, 22.04], [3.07, 5.42, 22.03], [3.14, 4.32, 23.54], [4.55, 7.64, 23.52], [0.1, 7.89, 43.78], [0.14, 5.69, 43.21], [5.34, 8.54, 43.3], [2.36, 6.29, 42.81], [1.94, 0.07, 40.9], [2.08, 6.49, 40.41], [5.14, 6.5, 40.34], [4.25, 7.12, 39.8], [1.69, 6.81, 38.09], [3.86, 7.37, 37.49], [0.79, 7.37, 37.49], [6.04, 7.93, 36.88], [5.69, 1.8, 35.16], [5.81, 8.17, 34.56], [0.69, 5.27, 34.56], [5.93, 5.83, 33.95], [5.59, 8.4, 32.23], [5.71, 6.07, 31.63], [4.68, 0.27, 31.63], [1.73, 6.63, 31.02], [1.25, 0.58, 29.29], [1.46, 6.94, 28.81], [4.48, 6.95, 28.65], [3.65, 7.54, 27.93], [0.8, 7.42, 26.74], [3.52, 7.56, 25.68], [0.36, 8.29, 26.04], [6.05, 0.4, 25.23], [2.15, 2.09, 43.78], [2.19, 8.59, 43.21], [1.24, 2.74, 43.3], [4.41, 0.49, 42.81], [3.99, 2.97, 40.9], [4.13, 0.69, 40.41], [1.04, 0.7, 40.34], [0.15, 1.32, 39.8], [3.75, 1.0, 38.09], [5.91, 1.57, 37.49], [2.84, 1.57, 37.49], [1.94, 2.13, 36.88], [1.59, 4.7, 35.16], [1.71, 2.37, 34.56], [2.74, 8.17, 34.56], [1.83, 0.03, 33.95], [1.48, 2.6, 32.23], [1.6, 0.27, 31.63], [0.58, 3.17, 31.63], [3.78, 0.83, 31.02], [3.15, 3.38, 29.33], [3.43, 1.15, 28.62], [0.35, 1.17, 28.69], [5.62, 1.77, 28.08], [3.02, 1.21, 26.17], [5.17, 2.38, 25.65], [2.33, 1.9, 25.44], [1.51, 2.55, 24.79], [4.2, 4.99, 43.78], [4.24, 2.79, 43.21], [3.29, 5.64, 43.3], [0.31, 3.39, 42.81], [6.04, 5.87, 40.9], [6.18, 3.59, 40.41], [3.09, 3.6, 40.34], [2.2, 4.22, 39.8], [5.8, 3.9, 38.09], [1.81, 4.47, 37.49], [4.89, 4.47, 37.49], [3.99, 5.03, 36.88], [3.64, 7.6, 35.16], [3.76, 5.27, 34.56], [4.79, 2.37, 34.56], [3.88, 2.93, 33.95], [3.54, 5.5, 32.23], [3.65, 3.17, 31.63], [2.63, 6.07, 31.63], [5.83, 3.73, 31.02], [5.28, 6.37, 29.36], [5.48, 4.02, 28.82], [2.3, 4.03, 28.73], [1.46, 4.7, 28.12], [4.56, 4.36, 26.82], [0.65, 5.47, 25.67], [3.76, 4.75, 26.03], [3.02, 5.19, 25.12]], "largest_force_eV_per_A": 0.064}, "run_times": ["structure search with the learned potential PET-MAD and D3 (180 atoms): 715 s on 16 vCPUs (AMD EPYC).", "r²SCAN+rVV10 potentials and edges of a bulk crystal in our DFT code, 2 runs (2 to 4 atoms): 4 to 6 s each on 16 vCPUs (AMD EPYC, Intel Xeon).", "HSE06 band edges of a bulk crystal in our DFT code, 2 runs (2 to 4 atoms): 6 to 8 s each on 16 vCPUs (AMD EPYC, Intel Xeon).", "r²SCAN+rVV10 relaxation of a slab in our DFT code, 3 runs (84 to 180 atoms): 48 to 628 s each on 16 vCPUs (AMD EPYC).", "r²SCAN+rVV10 single point of a slab in our DFT code, 3 runs (84 to 180 atoms): 30 to 201 s each on 16 vCPUs (AMD EPYC)."]}